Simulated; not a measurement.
{"material": "Fm-3m Al(111) on P3₂21 SiO₂(01-11)", "family": "metals on semiconductors and insulators", "design": {"substrate": "SiO2", "film": "Al", "fit": 1}, "method": "One abrupt interface between two stoichiometric slabs in vacuum, at 0 K, with the film strained to the substrate. Indices are on the axes of each space group's standard setting. Each crystal was relaxed beforehand in r²SCAN+rVV10 in VASP. The learned potential PET-MAD ranked its faces and endings, and with D3 chose the arrangement, and but for magnetic metals and some other magnets set the film's thinning and inner displacements and each slab's far face, which DFT holds as they are. r²SCAN+rVV10 in our DFT code (PAW, 480 eV, dipole correction) relaxed up to 6 Å on each side of the interface, and the same atoms of each slab alone, for up to three pairs of endings. The values are those of the pair with the highest work of separation less the cost of its two cuts, which is the potential's less what the bare slabs gain in DFT. Band edges are those of the unstrained bulk crystals in HSE06, plus any spin–orbit shift from r²SCAN in VASP, lined up by the atoms' potentials in each slab's middle, and followed to the interface along any field there.", "check_against_measurements": {"summary": "The barriers were compared with published measurements on 249 pairs, whatever face was measured and with a pair's two barriers related by its measured gap, and were 0.45 eV off for electrons and 0.53 for holes (root mean square), with the largest misses on wide gaps. Their differences between two substrates under one metal beat predicting none, though for electrons only narrowly without the gaps of over 5 eV, but those between two metals on one substrate didn't: they were 0.44 eV off against 0.38, though 70% of those measured at 0.2 eV or more had the right sign. The works were compared with those of 62 pairs, mostly from liquid drops on ceramics or glass and then raised by 28% (the median by which the solid metals' calculated surface energies exceed their liquids' measured surface tensions), and were 0.76 J/m² too high on average, most of all on nitrides, SiC and diamond, and their differences were worse than predicting none (1.04 against 0.54 J/m²). The dipole is unchecked. Where two metals' barriers were calculated to differ by 0.65 eV or more, the measured difference was typically a third of that, so a ranking of metals is the calculation's, and may not hold in real contacts. The 25 electron barriers that were calculated at 0.6 eV or less, with 1.5 eV or more for holes, were 0.5 eV too low on average. About a fifth of the library was added after this comparison: most of its magnets, ordered alloys and semimetals, every crystal of over 24 atoms, and those with Pr, Nd or a noble gas. Eleven electron barriers with those metals, seven of them Cr's, were then 0.77 eV off, or 0.43 without Cr on BN, which was 2.2 eV too low. Three more were stopped unfinished.", "properties": {"electron barrier": {"bar": "missed, with an error in a change of substrate of 0.63 eV, against a bar of 0.40 and 1.31 for predicting no change", "least_change_taken_as_resolved": "0.65 eV"}, "hole barrier": {"bar": "missed, with an error in a change of substrate of 0.80 eV, against a bar of 0.40 and 1.71 for predicting no change", "least_change_taken_as_resolved": "0.8 eV"}}, "failed": {"a barrier's change between two metals on one substrate": "an error of 0.44 eV, against a bar of 0.40 and 0.38 for predicting no change", "work of separation": "an error in a change of 1.04 J/m², against a bar of 0.45 and 0.54 for predicting no change"}}, "known_limit": "Against measurements of liquid metals on crystals with a gap, this method's works of separation did worse than predicting no change. They are those of ideal, clean faces, and can be many times the measured ones, above all on diamond, SiC and nitrides.", "warnings": ["Nothing tests how far the two crystals would react in time, or whether this interface could be grown. Other faces, endings or oxygen contents can give very different values."], "caution": "Some of these results are doubtful; see the notes after them.", "substrate": {"formula": "SiO2", "space_group": "P3_221", "lattice_lengths_A": [4.874, 4.874, 5.383], "face": "(01-11)", "cells_in_the_ending": 1, "outer_planes_before_relaxing": "O, SiO at 0.9 Å, SiO₂ at 1.3 Å, SiO at 1.7 Å", "on_the_relaxed_bare_face": "each element's outermost atom lies at a depth of 0.0 Å for O and 0.9 Å for Si", "hse06_gap_eV": 7.86, "r2scan_rvv10_gap_without_spin_orbit_coupling_eV": 6.59, "spin_orbit_coupling_included": false, "bare_ionisation_energy_eV": 9.22, "bare_electron_affinity_eV": 1.36}, "film": {"formula": "Al", "space_group": "Fm-3m", "lattice_lengths_A": [3.978, 3.978, 3.978], "face": "(111)", "cells_in_the_ending": 1, "outer_planes_before_relaxing": "Al, Al at 2.3 Å", "note": "The lattice lengths are the unstrained crystal's, and the bare levels the strained film's.", "bare_work_function_eV": 4.07}, "fit": "5 cells of Al(111) on 1 of SiO₂(01-11), with [1-21] along [2-1-10], in 33.3 Å² and 84 atoms; the film is strained by +0.1% and −2.7% in the plane and +1.3% along its normal", "values": {"electron_barrier_eV": 3.83, "hole_barrier_eV": 4.03, "work_of_separation_J_per_m2": 1.04, "shortest_distance_across_A": 1.74, "interface_dipole_eV": -1.12}, "standard_errors": {"electron_barrier_eV": 0.16, "hole_barrier_eV": 0.16, "interface_dipole_eV": 0.16}, "definitions": {"electron_barrier_eV": "The substrate's conduction edge less the Fermi level.", "hole_barrier_eV": "The Fermi level less the substrate's valence edge.", "work_of_separation_J_per_m2": "The energy to part the interface into two relaxed slabs, with the film still strained.", "shortest_distance_across_A": "The shortest distance between an atom of the substrate and one of the film.", "interface_dipole_eV": "How far joining raises the film's levels against the substrate's, from where a common vacuum level puts them.", "standard_errors": "Rough allowances for tied endings, a field in a slab, charge in r²SCAN's bands or a semimetal's gap on the k-mesh. They aren't statistical, and leave out the method's own error."}, "search": ["the learned potential PET-MAD, with D3's dispersion, relaxed 32 placings, and has a work of separation of 1.10 J/m² for this one", "SiO₂ ends, before relaxing and in one cell of its face, in O, SiO at 0.9 Å, SiO₂ at 1.3 Å, SiO at 1.7 Å"], "other_endings": [], "bonding": "shortest distance across 1.74 Å (Al–O, the film's atom first); contacts within 1.17 times their covalent radii and 0.7 Å of both atoms' shortest: Al–O 3.0 per nm² at 1.74 Å, Al–Si 3.0 per nm² at 2.54 Å", "structure": {"cell_A": [[4.874, 0.0, 0.0], [2.437, 6.84, 0.0], [0.0, 0.0, 46.08]], "symbols": "O Si O O Si O O Si O O Si O O Si O O Si O O Si O O Si O O Si O O Si O O Si O O Si O O Si O O Si O O Si O O Si O O Si O O Si O Al Al Al Al Al Al Al Al Al Al Al Al Al Al Al Al Al Al Al Al Al Al Al Al Al Al Al Al Al Al", "substrate_atoms": 54, "positions_from_the_learned_potential_A": [[3.54, 5.48, 6.73], [3.81, 0.56, 8.7], [1.81, 3.47, 7.53], [4.76, 1.62, 8.0], [2.73, 4.82, 7.85], [2.3, 0.99, 8.54], [6.52, 5.86, 8.63], [1.31, 2.27, 8.42], [3.58, 4.31, 9.2], [1.1, 2.71, 9.98], [3.59, 4.7, 10.73], [4.15, 0.84, 10.65], [4.59, 5.97, 11.02], [5.05, 2.24, 11.17], [2.18, 5.14, 11.37], [4.02, 3.39, 11.6], [6.03, 6.33, 11.59], [1.11, 1.92, 12.42], [5.98, 6.65, 13.16], [1.13, 2.18, 14.02], [4.11, 5.11, 14.17], [2.09, 3.44, 14.34], [5.05, 6.4, 14.45], [4.53, 2.52, 14.57], [1.67, 0.85, 14.74], [3.57, 3.78, 14.89], [5.98, 6.16, 15.75], [3.54, 4.04, 16.49], [6.01, 6.42, 17.34], [1.67, 2.51, 17.49], [4.53, 0.84, 17.66], [2.61, 3.8, 17.78], [4.53, 6.76, 17.89], [6.55, 5.08, 18.06], [1.13, 1.18, 18.21], [3.54, 3.55, 19.07], [1.11, 1.44, 19.81], [3.56, 3.82, 20.66], [6.55, 6.76, 20.79], [4.52, 5.09, 20.96], [5.04, 1.2, 21.09], [2.08, 4.16, 21.2], [4.11, 2.49, 21.39], [6.0, 5.42, 21.5], [1.07, 0.95, 22.41], [5.95, 5.71, 23.09], [1.13, 1.18, 24.01], [4.08, 4.12, 24.06], [2.11, 2.42, 24.36], [5.06, 5.39, 24.38], [4.55, 1.54, 24.63], [4.1, 6.67, 24.73], [3.58, 2.83, 24.92], [6.0, 5.07, 25.63], [2.9, 4.85, 39.35], [6.95, 6.21, 37.01], [3.69, 6.21, 34.69], [2.88, 4.84, 32.37], [6.94, 6.18, 30.07], [3.64, 6.21, 27.77], [5.34, 3.48, 39.35], [4.52, 4.84, 37.01], [6.13, 4.84, 34.69], [5.31, 3.47, 32.37], [4.52, 4.82, 29.98], [6.11, 4.85, 27.34], [0.47, 0.75, 39.35], [4.52, 2.11, 37.01], [1.25, 2.1, 34.69], [0.44, 0.73, 32.37], [4.48, 2.12, 30.06], [1.2, 2.11, 27.82], [2.9, 2.11, 39.35], [2.08, 3.47, 37.01], [3.69, 3.47, 34.69], [2.88, 2.1, 32.37], [2.08, 3.49, 30.01], [3.63, 3.4, 27.39], [5.34, 6.22, 39.35], [2.08, 0.74, 37.01], [3.69, 0.73, 34.69], [5.31, 6.21, 32.37], [2.05, 0.73, 30.1], [3.65, 0.71, 27.86]], "relaxed_positions_A": [[3.54, 5.48, 6.73], [3.81, 0.56, 8.7], [1.81, 3.47, 7.53], [4.76, 1.62, 8.0], [2.73, 4.82, 7.85], [2.3, 0.99, 8.54], [6.52, 5.86, 8.63], [1.31, 2.27, 8.42], [3.58, 4.31, 9.2], [1.1, 2.71, 9.98], [3.59, 4.7, 10.73], [4.15, 0.84, 10.65], [4.59, 5.97, 11.02], [5.05, 2.24, 11.17], [2.18, 5.14, 11.37], [4.02, 3.39, 11.6], [6.03, 6.33, 11.59], [1.11, 1.92, 12.42], [5.98, 6.65, 13.16], [1.13, 2.18, 14.02], [4.11, 5.11, 14.17], [2.09, 3.44, 14.34], [5.05, 6.4, 14.45], [4.53, 2.52, 14.57], [1.67, 0.85, 14.74], [3.57, 3.78, 14.89], [5.98, 6.16, 15.75], [3.54, 4.04, 16.49], [6.01, 6.42, 17.34], [1.67, 2.51, 17.49], [4.53, 0.84, 17.66], [2.61, 3.8, 17.78], [4.53, 6.76, 17.89], [6.55, 5.08, 18.06], [1.13, 1.18, 18.21], [3.54, 3.55, 19.07], [1.11, 1.44, 19.81], [3.56, 3.82, 20.66], [6.55, 6.75, 20.78], [4.52, 5.09, 20.95], [5.04, 1.2, 21.1], [2.08, 4.16, 21.19], [4.11, 2.49, 21.38], [6.0, 5.42, 21.51], [1.08, 0.96, 22.41], [5.96, 5.71, 23.09], [1.14, 1.19, 24.01], [4.1, 4.12, 24.06], [2.13, 2.43, 24.35], [5.06, 5.38, 24.39], [4.56, 1.55, 24.62], [4.11, 6.67, 24.71], [3.59, 2.84, 24.95], [6.0, 5.08, 25.65], [2.9, 4.87, 39.35], [6.95, 6.23, 37.01], [3.69, 6.23, 34.69], [2.88, 4.86, 32.37], [6.93, 6.2, 30.05], [3.62, 6.18, 27.77], [5.34, 3.5, 39.35], [4.52, 4.86, 37.01], [6.12, 4.86, 34.69], [5.31, 3.49, 32.37], [4.55, 4.83, 29.94], [6.09, 4.82, 27.36], [0.47, 0.77, 39.35], [4.52, 2.13, 37.01], [1.25, 2.12, 34.69], [0.44, 0.76, 32.37], [4.48, 2.14, 30.02], [1.19, 2.05, 27.78], [2.9, 2.14, 39.35], [2.08, 3.5, 37.01], [3.69, 3.49, 34.69], [2.88, 2.12, 32.37], [2.09, 3.51, 29.92], [3.62, 3.38, 27.43], [5.34, 6.24, 39.35], [2.08, 0.76, 37.01], [3.69, 0.76, 34.69], [5.31, 6.23, 32.37], [2.04, 0.74, 30.08], [3.63, 0.67, 27.82]], "largest_force_eV_per_A": 0.046}, "notes_on_the_results": {"warnings": ["The slab of SiO₂ carries a field, by which its levels are put 1.07 eV higher at the interface than in its middle. The values are less sure for that.", "Alone, the slab of SiO₂ has states deep in its gap, as a face that isn't fully reconstructed does. Its bare levels, the dipole and the work may therefore be far from a real surface's, and so may the line-up where the crystals hardly bond.", "Alone, the slab of SiO₂ has rearranged, moving an atom of O by 1.9 Å. Its bare levels are that slab's, and the work is measured against it."]}, "run_times": ["structure search with the learned potential PET-MAD and D3 (84 atoms): 207 s on 16 vCPUs (AMD EPYC).", "r²SCAN+rVV10 potentials and edges of a bulk crystal in our DFT code (9 atoms): 8 s on 16 vCPUs (AMD EPYC).", "HSE06 band edges of a bulk crystal in our DFT code (9 atoms): 16 s on 16 vCPUs (AMD EPYC).", "r²SCAN+rVV10 relaxation of a slab in our DFT code, 3 runs (30 to 84 atoms): 17 to 81 s each on 16 vCPUs (AMD EPYC).", "r²SCAN+rVV10 single point of a slab in our DFT code, 3 runs (30 to 84 atoms): 22 to 129 s each on 16 vCPUs (AMD EPYC)."]}